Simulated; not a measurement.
{"formula": "Pt5Sb2", "space_group": "Cmcm", "property": "plasma frequency and Fermi velocity", "method": {"name": "r²SCAN", "program": "The DFT code and BoltzTraP2 26.3.1", "known_error": "In our tests on 28 metals, its plasma frequencies missed the measured ones by 13% in the median and were mostly too high, most of all in the magnets Fe and FeSn, at 1.7 and 2.6 times the measured."}, "notes": ["BoltzTraP2 interpolated the bands from 6883 irreducible k-points. The sums over the Fermi surface are at 300 K, without spin–orbit coupling. The plasma frequency is Drude's, unscreened. All electrons are taken to have one mean free path λ, which isn't calculated. Correlations that make electrons heavier are left out."], "structure": {"cell": {"a": 10.859, "b": 6.219, "c": 7.501}, "sites": [["Pt", "4c", 0, 0.1133, 0.25], ["Pt", "16h", 0.1274, 0.2097, 0.5657], ["Sb", "8g", 0.1663, 0.4205, 0.25]], "relaxed_in": "r²SCAN", "starting_structure": "a guess, made by putting other elements into another crystal's structure, and relaxing or resizing it with learned potentials"}, "values": {"plasma_frequency_eV": 3.52, "rms_fermi_velocity_1e5_m_per_s": 4.01, "resistivity_times_mean_free_path_1e-16_ohm_m2": 17.6, "lowest_plasma_frequency_eV": 2.8, "highest_plasma_frequency_eV": 4.22, "resistivity_times_mean_free_path_along_best_axis_1e-16_ohm_m2": 12.1, "resistivity_times_mean_free_path_along_worst_axis_1e-16_ohm_m2": 28.9}, "ground_state": {"method": "r²SCAN", "program": "dft", "energy_above_hull_meV_per_atom": 0, "magnetic_order": "none"}, "notes_on_the_results": {"notes": ["The plasma frequency is 4.22 eV along c, 3.41 along b and 2.80 along a, with a root mean square of 3.52. On their own k-mesh, these sums have 0.53 states per eV and atom at the Fermi level.", "The resistivity times λ is 12.1 × 10⁻¹⁶ Ω m² along c, 18.9 along b and 28.9 along a, with a harmonic mean of 17.6."]}, "run_times": {"this_property": ["r²SCAN single point with band energies, 22 runs (14 atoms, 180 k-points): from 14 s (bands at 60 k-points) to 48 s (bands at 765 k-points) on 16 vCPUs (AMD EPYC), summing to 13 min.", "BoltzTraP2, band interpolation and Boltzmann transport, 5 runs (14 atoms): from 3 s (7 bands, 60 irreducible k-points) to 37 s (9 bands, 2,450 irreducible k-points) on 4 vCPUs (AMD EPYC), summing to 64 s.", "BoltzTraP2, band interpolation and Boltzmann transport (14 atoms, 9 bands, 6,883 irreducible k-points): 2.9 min on 32 vCPUs (AMD EPYC).", "Together these used 5.2 vCPU-hours."]}}